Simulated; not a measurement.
{"formula": "Cm(NO3)(OH)2", "space_group": "P2_1", "property": "effective masses", "method": {"name": "r²SCAN+rVV10 without spin–orbit coupling or phonons, as the bare bands' conductivity masses, averaged over each edge's carriers at 300 K", "program": "The DFT code and BoltzTraP2 26.3.1"}, "notes": ["The layers lie in the ab plane.", "A carrier's mass is the harmonic mean over directions.", "The distance to the next band is the least at one k-point, among the states within 0.1 eV of the edge.", "The masses are averaged over magnetic domains.", "The moments are held in their order, which a real crystal may have lost at 300 K. Another order, even of nearly the same energy, can halve or double a heavy mass.", "Values are capped at 50 mₑ. A heavier mass is only rough, and the interpolation's noise can make it far too light.", "In reality an actinide's 5f bands are much changed by spin–orbit coupling and by correlation, which are left out, so the figures for any edge that is made of them are only a rough guide.", "The remaining notes are on the crystal's structure and ground state.", "Nearly all the compounds of Cm from which the hull is built are copies of like elements' compounds, so a missing competing phase is likelier than usual.", "The gap in r²SCAN+rVV10 is typically 20 to 30% too narrow, by our tests.", "With spin–orbit coupling a gap in r²SCAN+rVV10 is usually too narrow, so it needn't be nearer the real one than the gap without.", "r²SCAN+rVV10 can choose the wrong magnetic order, or give one to a crystal that really has none."], "caution": "Some of these results are doubtful; see the notes after them.", "structure": {"cell": {"a": 6.284, "b": 3.801, "c": 7.671, "beta": 98.02}, "sites": [["Cm", "2a", 0.233, 0, 0.4017], ["N", "2a", 0.2804, 0.3877, 0.0621], ["H", "2a", 0.1077, 0.9947, 0.7644], ["H", "2a", 0.3356, 0.4795, 0.6904], ["O", "2a", 0.0281, 0.0021, 0.6467], ["O", "2a", 0.158, 0.1272, 0.065], ["O", "2a", 0.3139, 0.527, 0.9252], ["O", "2a", 0.3717, 0.502, 0.2105], ["O", "2a", 0.3769, 0.4936, 0.5736]], "relaxed_in": "r²SCAN+rVV10", "starting_structure": "a guess, made by putting other elements into another crystal's structure, with its cell estimated from like compounds, by learned potentials and a fit to DFT's volumes"}, "values": {"electron_mass_mₑ": 9.9, "electron_masses_by_direction_mₑ": {"along b": 3.7, "at 11° from c": 48, "at 11° from the normal to the bc plane": "over 50"}, "electron_mass_within_layers_mₑ": 7.1, "electron_density_of_states_mass_mₑ": 20, "effective_density_of_conduction_states_at_300_K_per_cm3": 2.2e+21, "distance_to_the_next_conduction_band_of_its_spin_eV": 0.0, "hole_mass_mₑ": 23, "hole_masses_by_direction_mₑ": {"along b": 11, "along a": 25, "normal to the ab plane": "over 50"}, "hole_mass_within_layers_mₑ": 16, "hole_density_of_states_mass_mₑ": 14, "effective_density_of_valence_states_at_300_K_per_cm3": 1.3e+21, "distance_to_the_next_valence_band_of_its_spin_eV": 0.09}, "ground_state": {"method": "r²SCAN+rVV10", "program": "dft", "energy_above_hull_meV_per_atom": 0, "magnetic_order": "antiferromagnetic"}, "notes_on_the_results": {"notes": ["Electrons: 3.66 mₑ along b, 47.8 at 11° from c and 130 at 11° from the normal to the bc plane, with a harmonic mean of 9.93. Within the layers the mass runs from 3.66 mₑ along b to 110 along a, with a harmonic mean of 7.08, or 6.82 with the heavier counted as 50. Their density-of-states mass, with all bands and valleys, is 19.8 mₑ. Two bands of one spin meet at the edge, to within 5 meV.", "Holes: 11.1 mₑ along b, 25.3 along a and 360 normal to the ab plane, with a harmonic mean of 22.7. Within the layers the mass runs from 11.1 mₑ along b to 25.3 along a, with a harmonic mean of 15.5. Their density-of-states mass, with all bands and valleys, is 13.6 mₑ. At the edge's own wavevector, the next band of its spin lies 0.17 eV lower. Among the states within 0.1 eV of the edge, that vertical distance falls to about 0.09 eV.", "The magnetic cell is twice as large as the crystal's primitive cell. That folds the bands, so the next band can be the same one, brought from another wavevector."], "on_the_method": {"known_error": "We have no test on magnets or on bands as narrow as its electrons' and holes', whose masses depend strongly on the functional, and whose real carriers often hop as small polarons."}}, "run_times": {"this_property": ["r²SCAN+rVV10 single point with band energies, 6 runs (36 atoms, 120 k-points, spin-polarised): from 2.7 min (bands at 1 k-point) to 6.0 min (bands at 309 k-points) on 16 vCPUs (AMD EPYC), summing to 29 min.", "BoltzTraP2, band interpolation and Boltzmann transport (36 atoms, 26 bands, 617 irreducible k-points): 13 s on 4 vCPUs (AMD EPYC).", "Together these used 7.6 vCPU-hours."]}}